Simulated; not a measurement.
{"interface": "coincidence interface of Cu(111) with Ta-terminated trigonal Ta2N(0001)", "series": ["Clean interfaces of Cu(111) with liners and caps", "Clean interfaces of conductors with Ta-terminated trigonal Ta2N(0001)"], "method": "Plane-wave PAW r²SCAN in our DFT code, at 0 K, with a smooth cutoff centred on 510 eV. The cell is a superlattice of 145 atoms and 72 Å², with no vacuum. The wire, Cu, has its own lattice, and its partner is strained to fit. The atoms and the period were relaxed with 3×3 k-points in the plane and 0.25 eV of Gaussian smearing. The works are from single points with 5×5 k-points and 0.2 eV, extrapolated to no smearing, each with a search for lower electronic states, magnetic ones included. The superlattice's k-points are staggered along z on purpose, for which our DFT code can warn of an asymmetric mesh. A parted cell has 13 Å of vacuum and a dipole correction, and was shaken and relaxed, with the atoms at the superlattice's second interface held. No reconstruction of a bare face was searched for. r²SCAN+rVV10, PBEsol and RPBE are single points on those structures, scaled to their own volumes of Cu.", "search": "The learned potentials PET-MAD-XS and PET-MAD proposed forms of a slab, in two independent searches. They made 56 relaxations and 96 short anneals, over translations of one crystal and over the number of Cu atoms at the interface. DFT's low forms then had 16 anneals of 20 ps on another learned potential. The orientation and the partner's termination were chosen, and not searched. The interface was kept sharp, so mixing and reaction weren't tried. r²SCAN relaxed 14 of the forms. The lowest (on the finer mesh, where several were close), or a more symmetric one within 0.03 eV of it, was closed into the superlattice, whose second interface is as cut. That was relaxed again when shaken, and with the potential's likeliest vacancies and extra Cu atoms. Nothing there was over 0.05 eV lower.", "known_errors": "On the same structures of nine interfaces with small repeats and no magnetic metal, two of them with compound wires, VASP's r²SCAN (with rVV10 for one), on other k-points, gave works of separation within 0.05 J/m², and within 1.4%, of our DFT code's. In 12 interfaces with elemental wires that were drawn at random, and in five on SiO2, further anneals of twice the length, from another seed, found no form over 0.05 eV lower. No conductor's thickness was tested. A real liner is often amorphous, off its formula, oxidised or mixed with the wire, and a small cell has no widely spaced misfit dislocations.", "lab_check": "This sort missed its lab check, of works of adhesion. Differences between pairs were off by 1.35 J/m², or 143% of their measured size. Ours was the weakest of the one to three interfaces that we calculated for a pair. Those are at 0 K, and their bare faces can be far more reactive than real ones, while most measurements were made hot.", "works": {"about": "The work of adhesion parts the two materials, and leaves a perfect face of Cu. It's also the work of separation. The last work parts the wire itself, and leaves its 13 nearest atoms in the cell on the partner, in the nearest minimum.", "work_of_adhesion_J_m2": {"r²SCAN": 3.96, "r²SCAN+rVV10": 4.59, "PBEsol": 4.19, "RPBE": 3.21}, "work_of_parting_within_the_wire_J_m2": {"r²SCAN": 2.92, "r²SCAN+rVV10": 3.54, "PBEsol": 3.04, "RPBE": 2.0}, "weaker_cut_by_the_works_of_separation_and_of_parting": {"within the wire": ["r²SCAN", "r²SCAN+rVV10", "PBEsol", "RPBE"]}}, "r²SCAN": {"surface_cells_of_wire_and_partner": [13, 9], "angle_between_their_shortest_lattice_vectors_deg": 13.9, "wire_strain_percent": 0, "partner_principal_strains_percent": [-1.2, -1.2], "wire_thickness_A": 14.7, "partner_thickness_A": 9.8, "wire_atoms_in_a_full_layer": 13, "wire_atoms_added_at_the_interface": 0, "wires_outer_layers": [{"atoms": 13, "spacing_from_the_partners_first_layer_A": 2.23}], "pairs_across_the_interface": {"Cu-N": {"shortest_A": 3.5}, "Cu-Ta": {"shortest_A": 2.48, "within_3.62_A": {"pairs_per_nm2": 51.4, "mean_A": 2.85}}}, "layers": {"the wire's first layer": {"Cu": {"atoms": 13, "bader_charge_e": -0.22, "range_of_heights_A": 0.42}}, "the partner's first layer": {"Ta": {"atoms": 9, "bader_charge_e": 1.22, "range_of_heights_A": 0.13}}, "the wire's middle": {"Cu": {"atoms": 13, "bader_charge_e": 0.0}}, "the partner's middle": {"Ta": {"atoms": 18, "bader_charge_e": 0.94}}}, "work_functions_of_the_bare_faces_eV": {"wire": 4.84, "partner, as strained": 4.96}, "with_more_or_fewer_of_the_wires_atoms": {"about": "These are on the relaxations' mesh, with atoms taken from or given to bulk Cu. The search's slabs have only about 8 Å of the wire, with a free face, and could slide and rebuild. The defects began in the wire's first two layers, and were relaxed with the period and the second interface held, so the two can differ.", "lowest_formation_energy_found_in_the_superlattice_eV": {"vacancy": 0.18, "extra atom": 2.27}, "lowest_slab_found_by_atoms_added_eV": {"-3": 1.79, "-2": 0.83, "-1": 0.24, "0": 0.0, "+1": 2.15}}}, "structure": {"about": "The superlattice's repeat, relaxed in r²SCAN, in Å. The interface is at z = 12.23, with the wire below it, and x is the wire's [-101].", "cell": [[8.849, 2.19, 0.0], [-6.321, 6.569, 0.0], [0.0, 0.0, 24.458]], "atoms": ["Cu 1.736 4.362 0.684", "Cu 0.376 6.524 0.684", "Cu 2.928 6.620 0.684", "Cu -4.642 6.580 0.720", "Cu -2.124 6.557 0.720", "Cu 2.958 2.180 0.720", "Cu -0.806 4.325 0.761", "Cu 4.232 4.437 0.761", "Cu 7.936 2.175 0.761", "Cu -3.357 4.440 0.809", "Cu 0.462 2.137 0.809", "Cu 5.407 2.171 0.809", "Cu 6.737 4.376 0.884", "Cu 1.680 5.835 2.772", "Cu -0.851 5.831 2.799", "Cu 2.949 3.646 2.799", "Cu 2.942 8.029 2.799", "Cu 0.434 3.652 2.817", "Cu 0.413 8.007 2.817", "Cu 4.194 5.847 2.817", "Cu -3.384 5.851 2.830", "Cu 1.698 1.455 2.830", "Cu 4.199 1.442 2.830", "Cu -0.835 1.450 2.850", "Cu -2.114 3.661 2.850", "Cu 5.460 3.637 2.850", "Cu 1.676 2.925 4.881", "Cu -0.838 7.294 4.881", "Cu -4.646 5.097 4.881", "Cu -2.108 5.108 4.882", "Cu 4.204 2.918 4.882", "Cu 6.743 2.914 4.882", "Cu 5.468 5.102 4.882", "Cu 0.416 0.722 4.882", "Cu -0.849 2.922 4.882", "Cu -3.376 7.295 4.885", "Cu 0.420 5.113 4.886", "Cu 2.936 5.105 4.886", "Cu 1.685 7.288 4.886", "Cu -2.100 6.550 6.914", "Cu 2.951 2.205 6.914", "Cu -4.660 6.562 6.914", "Cu 5.486 2.198 6.929", "Cu -3.373 4.358 6.929", "Cu 0.399 2.192 6.929", "Cu 6.737 4.376 6.944", "Cu -0.837 4.358 6.957", "Cu 4.218 4.394 6.957", "Cu 7.980 2.185 6.957", "Cu 1.683 4.378 6.986", "Cu 0.417 6.561 6.986", "Cu 2.940 6.567 6.986", "Cu 4.248 1.433 8.900", "Cu -3.416 5.813 8.900", "Cu 1.681 1.502 8.900", "Cu -0.866 5.736 9.022", "Cu 3.040 3.680 9.022", "Cu 2.867 8.091 9.022", "Cu 5.505 3.642 9.023", "Cu -0.861 1.487 9.023", "Cu -2.132 3.620 9.023", "Cu 0.463 3.613 9.079", "Cu 0.364 8.001 9.079", "Cu 4.214 5.892 9.079", "Cu 1.680 5.835 9.090", "Cu -3.376 7.295 10.768", "Cu 4.500 2.633 11.097", "Cu 0.515 1.120 11.097", "Cu -2.503 4.995 11.097", "Cu 2.067 2.998 11.125", "Cu -0.971 6.919 11.125", "Cu -4.905 5.400 11.125", "Cu 6.902 2.920 11.163", "Cu 5.394 4.961 11.163", "Cu -0.934 3.056 11.163", "Cu 0.493 4.967 11.192", "Cu 3.025 5.242 11.192", "Cu 1.522 7.297 11.192", "Ta -3.376 7.295 13.251", "Ta 3.757 3.670 13.340", "Ta 2.516 8.717 13.340", "Ta -1.233 5.119 13.340", "Ta 5.923 1.476 13.348", "Ta 0.806 2.931 13.348", "Ta 4.633 6.530 13.348", "Ta 6.737 4.376 13.381", "Ta 1.680 5.835 13.385", "N -1.704 6.819 14.624", "N 2.520 2.413 14.624", "N -4.625 6.085 14.624", "N 5.455 3.162 14.643", "N -0.420 1.683 14.643", "N -2.523 3.903 14.643", "N 1.256 7.538 14.675", "N 3.366 5.351 14.675", "N 0.418 4.617 14.675", "Ta 4.204 1.942 15.914", "Ta -2.954 5.597 15.914", "Ta 1.262 1.210 15.914", "Ta -0.850 3.400 15.932", "Ta 7.156 2.676 15.932", "Ta 5.055 4.862 15.932", "Ta -0.011 6.324 15.934", "Ta 2.103 4.127 15.934", "Ta 2.949 7.056 15.934", "Ta 1.680 5.835 18.275", "Ta -3.376 7.295 18.277", "Ta 5.892 1.461 18.284", "Ta 0.834 2.912 18.284", "Ta 4.635 6.564 18.284", "Ta 3.793 3.642 18.285", "Ta 8.844 2.193 18.285", "Ta -1.276 5.102 18.285", "Ta 6.737 4.376 18.306", "N 1.256 7.543 19.546", "N 3.371 5.349 19.546", "N 0.414 4.614 19.546", "N -1.689 6.802 19.555", "N 2.528 2.434 19.555", "N -4.647 6.081 19.555", "N 5.494 3.158 19.590", "N -0.437 1.718 19.590", "N -2.545 3.871 19.590", "Ta 4.208 1.929 20.847", "Ta -2.966 5.600 20.847", "Ta 1.271 1.219 20.847", "Ta 0.005 6.324 20.853", "Ta 2.095 4.140 20.853", "Ta 2.941 7.042 20.853", "Ta -0.844 3.460 20.903", "Ta 7.206 2.640 20.903", "Ta 4.999 4.837 20.903", "Cu -3.376 7.295 23.031", "Cu 0.530 4.938 23.033", "Cu 3.032 5.288 23.033", "Cu 1.479 7.280 23.033", "Cu -4.493 5.151 23.072", "Cu 1.645 2.766 23.072", "Cu -0.961 7.400 23.072", "Cu 0.284 0.520 23.115", "Cu -1.868 5.094 23.115", "Cu 4.096 3.133 23.115", "Cu 5.651 5.271 23.284", "Cu -0.794 2.678 23.284", "Cu 6.504 2.988 23.284"]}, "run_times": ["search for the interface's forms with the learned potentials PET-MAD-XS and PET-MAD, 2 runs (106 atoms): 611 to 789 s each on 16 vCPUs (AMD EPYC).", "r²SCAN relaxation of a bulk crystal, in our DFT code, 2 runs (3 to 4 atoms): 9 to 27 s each on 8 vCPUs (AMD EPYC).", "r²SCAN relaxation, in our DFT code, 8 runs (103 to 107 atoms): 71 to 368 s each on 16 vCPUs (AMD EPYC).", "anneals by molecular dynamics, and relaxations with a learned potential, and not DFT, 4 runs (103 to 106 atoms): 381 to 383 s each on one shared H100.", "r²SCAN relaxation, in our DFT code, 14 runs (103 to 146 atoms): 15 to 25 s each on one H200.", "r²SCAN single point, in our DFT code, 10 runs (105 to 145 atoms): 11 to 103 s each on one H200.", "search for the second interface's translation with the learned potential PET-MAD (145 atoms): 53 s on 8 vCPUs (AMD EPYC).", "r²SCAN relaxation, in our DFT code, 2 runs (144 to 145 atoms): 14 s each on one H100.", "search for vacancies and extra atoms with the learned potential PET-MAD (145 atoms): 252 s on 16 vCPUs (AMD EPYC).", "r²SCAN+rVV10 relaxation of a bulk crystal, in our DFT code (4 atoms): 8 s on 8 vCPUs (AMD EPYC).", "r²SCAN+rVV10 single point, in our DFT code, 3 runs (145 atoms): 72 to 82 s each on one H200.", "PBEsol relaxation of a bulk crystal, in our DFT code (4 atoms): 8 s on 8 vCPUs (AMD EPYC).", "PBEsol single point, in our DFT code, 2 runs (145 atoms): 40 to 41 s each on one H200.", "RPBE relaxation of a bulk crystal, in our DFT code (4 atoms): 10 s on 8 vCPUs (AMD EPYC).", "RPBE single point, in our DFT code, 3 runs (145 atoms): 42 to 45 s each on one H200.", "PBEsol single point, in our DFT code (145 atoms): 35 s on one H100."]}